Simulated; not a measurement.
{"title": "Ordered monolayers of R–OH (R = phenyl) on bare Cu₂O(111)", "method": "Plane-wave PAW DFT in VASP 6.6.1, at 0 K with no vibrations. rev-vdW-DF2 relaxed the structures, and r²SCAN+rVV10, optB88-vdW and BEEF-vdW are single points on those. The three vdW-DFs use VASP's recommended PAW datasets at 500 eV, and r²SCAN+rVV10 harder ones at 600 eV. The single points have real-space projectors, a dipole correction and on a metal a finer mesh of k-points than the relaxations. Smearing is Gaussian, of 0.15 eV on a metal and otherwise 0.03, and energies are extrapolated to none. At each density, rigid molecules with extended chains were packed from random starts, the learned potential PET-MAD-S with D3 relaxed and varied the best of those, and DFT relaxed the lowest few. The free molecule is the lowest of up to four conformers, with its chain extended. A second search on the potential began from the lowest arrangements of the heads and their protons that it had found with ethyl tails.", "known_errors": "This kind of calculation missed our marks against measured monolayers, each of which was compared at its measured density, or else at the one with the lowest energy per molecule. For 33 layers the change of work function was off by 0.5 to 0.6 eV (69 to 87%, by the functional), mostly too negative, which is about as poor as guessing one value. Only 8 of those were measured from a clean face, and there rev-vdW-DF2 was off by 0.4 eV (56%). The tilts of 22 were off by 23° (109%), mostly too large. The thicknesses of 13 were off by 18%, and the densities of 18 by 19%, both mostly too small. The energies are unchecked. A second, harder search of 55 random layers found a packing over 0.1 eV lower for 3 of them, by up to 0.3 eV (16%). It moved their changes of work function, which depend strongly on the packing, by about 0.14 eV (12%) on average, and by up to 1.6 eV. Finer k-points moved 16 layers' energies by at most 0.02 eV (0.3% on average). The layer is a perfect crystal with at most three molecules in its cell, on a flat face. So small a cell can space the heads unevenly, which overstates a layer's crowding. A real layer has disordered chains, domains and pinholes, and may rebuild the face, as thiolates do on Cu, Ag and Au by binding adatoms. The search started from the stated form of the head, with acidic protons free to move, so another form may be lower. No barrier to forming the layer, or to its falling apart, was calculated. The energies leave out the entropy that a gas loses on binding, and any solvent, so they don't by themselves say which density forms. ", "face": {"name": "bare Cu₂O(111)", "made": "The slab was cut from the bulk crystal, with 4 trilayers, of which the lowest 2 are held. Its back is bare and relaxed. It keeps the lattice constants of r²SCAN+rVV10, and was relaxed again in each layer's own cell.", "reference": "In some cells the clean face takes another form, which in rev-vdW-DF2 lowers its energy by 0.13 eV per nm², and changes its work function by -0.13 eV. The energies and changes of work function all count from that form, whose gain per area and vacuum level are from runs in one such cell.", "caveat": "This is the stoichiometric face, whose singly bonded Cu have sunk sideways, 1.6 Å from their sites, and move easily. A face without them may be more stable, and wasn't tried."}, "molecule": {"formula": "C₆H₆O", "smiles": "Oc1ccccc1", "R": "phenyl"}, "equation": "R–OH → RO* + H*", "notation": "* marks what is on the face, and a negative energy is downhill from the clean face and the gas. The H* is on one of the face's anions. A tilt is from the face's normal, and the thickness runs from the clean face's highest atom to each molecule's highest, both other than H, and is averaged over the cell's molecules. The change of work function is that of the vacuum level over the face, against that under the slab. It leaves out band bending.", "layers": [{"molecules_per_nm²": 4.84, "area_per_molecule_Å²": 20.7, "molecules_in_the_cell": 3, "k_points": "2×3", "energy_of_the_equation_per_molecule_eV": {"rev-vdW-DF2": -1.17, "r²SCAN+rVV10": -1.34, "optB88-vdW": -1.37, "BEEF-vdW": -0.79}, "energy_per_area_in_rev-vdW-DF2_eV_per_nm²": -5.7, "change_of_work_function_eV": {"rev-vdW-DF2": -0.27, "r²SCAN+rVV10": -0.25, "optB88-vdW": -0.27, "BEEF-vdW": -0.11}, "tilt_of_each_tail_degrees": [56, 37, 21], "thickness_Å": 4.7, "each_molecule's_bonds_to_the_face_Å": ["O–Cu 1.86", "O–Cu 1.84", "none"], "packings_relaxed_with_the_potential": 375, "DFT's_other_packings_above_it_eV_per_molecule": [0.27, 0.27], "notes_on_the_results": {"doubts": ["Not every molecule has a bond to the face, going by distances.", "Protons moved as it relaxed. In each cell the molecules have given 2 to the face, where by the equation they give 3. The values are of the relaxed structure.", "One of the face's Cu has moved by 1.4 Å under the layer, and the values include that change of the face."]}}, {"molecules_per_nm²": 3.23, "area_per_molecule_Å²": 31.0, "molecules_in_the_cell": 1, "k_points": "3×3", "energy_of_the_equation_per_molecule_eV": {"rev-vdW-DF2": -1.29, "r²SCAN+rVV10": -1.52, "optB88-vdW": -1.5, "BEEF-vdW": -0.98}, "energy_per_area_in_rev-vdW-DF2_eV_per_nm²": -4.1, "change_of_work_function_eV": {"rev-vdW-DF2": -0.09, "r²SCAN+rVV10": -0.05, "optB88-vdW": -0.09, "BEEF-vdW": 0.06}, "tilt_of_each_tail_degrees": [56], "thickness_Å": 3.5, "each_molecule's_bonds_to_the_face_Å": ["O–Cu 1.83"], "packings_relaxed_with_the_potential": 153, "DFT's_other_packings_above_it_eV_per_molecule": [0.0, 0.06], "notes_on_the_results": {"doubts": ["One of the face's Cu has moved by 1.5 Å under the layer, and the values include that change of the face."]}}], "between_the_densities": {"molecules_per_nm²_with_the_lowest_energy_per_molecule": {"rev-vdW-DF2": 3.23, "r²SCAN+rVV10": 3.23, "optB88-vdW": 3.23, "BEEF-vdW": 3.23}, "one_density_is_within_0.05_eV_of_the_lowest_in_every_method": true, "energy_of_each_added_molecule_eV": {"from 3.23 to 4.84 per nm²": {"rev-vdW-DF2": -0.9, "r²SCAN+rVV10": -1.0, "optB88-vdW": -1.1, "BEEF-vdW": -0.4}}, "note": "An added molecule's energy is a small difference between two layers, which magnifies their errors several times."}, "structure_of_one_layer": {"molecules_per_nm²": 3.23, "cell_Å": [[2.991, -5.181, 0.0], [2.991, 5.181, 0.0], [0.0, 0.0, 36.0]], "atoms_Å": ["O 3.50 1.74 1.00 held", "Cu 0.98 -0.50 2.22 held", "Cu 2.12 2.66 1.72 held", "Cu 1.95 -2.58 1.63 held", "Cu 3.38 0.08 1.69 held", "O 3.50 -1.71 2.11 held", "O 2.84 -4.79 3.47 held", "Cu 3.04 -1.50 3.91 held", "Cu 4.33 1.22 4.16 held", "Cu 1.33 1.23 4.21 held", "Cu 2.77 3.87 4.25 held", "O 2.84 2.11 4.84 held", "O 2.76 -1.36 5.79", "Cu 2.79 2.09 6.67", "Cu 1.29 -0.50 6.55", "Cu 4.24 -0.51 6.56", "Cu 2.77 -3.07 6.55", "O 5.76 0.37 7.23", "O 2.74 2.08 8.51", "Cu 2.67 5.63 9.09", "Cu 4.21 -2.22 9.03", "Cu 4.24 2.96 9.10", "Cu 2.74 0.30 9.01", "O 2.75 -1.39 9.85", "O 5.45 0.60 10.90", "C 6.38 0.03 11.69", "C 7.65 0.63 11.88", "C 8.64 -0.01 12.64", "C 8.37 -1.23 13.27", "C 7.09 -1.80 13.15", "C 6.12 -1.18 12.37", "H 7.87 1.58 11.38", "H 9.63 0.44 12.71", "H 9.14 -1.73 13.85", "H 6.86 -2.74 13.65", "H 5.13 -1.62 12.26", "H 2.76 -1.30 10.84"]}, "run_times": ["rev-vdW-DF2 relaxation of a molecule in VASP, with the learned potential PET-MAD-S choosing the steps (13 atoms): 161 s on 32 vCPUs (AMD EPYC).", "single points of a molecule in VASP, in rev-vdW-DF2, optB88-vdW, BEEF-vdW (13 atoms): 359 s on 32 vCPUs (AMD EPYC).", "single points of a molecule in VASP, in r²SCAN+rVV10 (13 atoms): 249 s on 32 vCPUs (AMD EPYC).", "search over packings with the learned potential PET-MAD-S and D3, 7 runs (75 to 87 atoms): 576 to 1,452 s each on 32 vCPUs (AMD EPYC, Intel Xeon).", "rev-vdW-DF2 relaxation in VASP, with the learned potential PET-MAD-S choosing the steps, 3 runs (87 atoms): 1,221 to 2,294 s each on 32 vCPUs (AMD EPYC).", "rev-vdW-DF2 relaxation in VASP, with the learned potential PET-MAD-S choosing the steps, 7 runs (24 to 48 atoms): 623 to 4,913 s each on 16 vCPUs (AMD EPYC, Intel Xeon).", "single points in VASP, in rev-vdW-DF2, optB88-vdW, BEEF-vdW (87 atoms): 1,084 s on 32 vCPUs (AMD EPYC).", "single points in VASP, in r²SCAN+rVV10, 4 runs (24 to 87 atoms): 270 to 905 s each on 32 vCPUs (AMD EPYC).", "single points in VASP, in rev-vdW-DF2, with spin (87 atoms): 756 s on 32 vCPUs (AMD EPYC).", "single points in VASP, in rev-vdW-DF2, optB88-vdW, BEEF-vdW, 3 runs (24 to 48 atoms): 670 to 975 s each on 16 vCPUs (AMD EPYC, Intel Xeon).", "search over packings with the learned potential PET-MAD-S and D3, 7 runs (33 to 37 atoms): 125 to 276 s each on 16 vCPUs (AMD EPYC, Intel Xeon).", "single points in VASP, in rev-vdW-DF2, with spin (37 atoms): 449 s on 16 vCPUs (AMD EPYC)."]}